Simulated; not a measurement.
{"material": "Fm-3m YN(100) on F-43m GaAs(100)", "family": "junctions of semiconductors and insulators", "design": {"substrate": "GaAs", "film": "YN", "fit": 1}, "method": "One abrupt interface between two stoichiometric slabs in vacuum, at 0 K, with the film strained to the substrate. Each crystal was relaxed beforehand in r²SCAN+rVV10 in VASP. The learned potential PET-MAD ranked its faces and endings, and with D3 chose the arrangement, and but for a ferromagnet set the film's thinning and inner displacements and each slab's far face, which DFT holds as they are. r²SCAN+rVV10 in our DFT code (PAW, 480 eV, dipole correction) relaxed up to 6 Å on each side of the interface, and the same atoms of each slab alone, for up to three pairs of endings. The values are those of the pair with the highest work of separation less what its two cuts cost in the potential. Band edges are those of the unstrained bulk crystals in HSE06, plus any spin–orbit shift from r²SCAN in VASP, lined up by the atoms' potentials in each slab's middle, and followed to the interface along any field there.", "check_against_measurements": {"summary": "The valence offsets were compared with published measurements on 103 pairs, whatever face was measured, and the conduction offsets on 40, many of them derived from measured gaps. They were 0.91 and 0.93 eV off (root mean square). Half of the valence offsets were within 0.38 eV, but 19 missed by over 1 eV, and the worst by 3.9 eV. Sorted afterwards, those with a face that is said to be made neutral by a partly filled plane, or with a warning of a field, did no better than predicting no change, and those with a gap of over 6 eV were about 1.2 eV off. The work and the dipole are unchecked. About a fifth of the library was added after this comparison: most of its magnets, ordered alloys and semimetals, every crystal of over 24 atoms, and those with Pr, Nd or a noble gas.", "properties": {"valence offset": {"bar": "missed, with a mean error in a change of 0.92 eV, against a bar of 0.35 and 1.76 for predicting no change", "least_change_taken_as_resolved": "0.95 eV"}, "conduction offset": {"bar": "missed, with a mean error in a change of 0.70 eV, against a bar of 0.35 and 1.42 for predicting no change", "least_change_taken_as_resolved": "0.95 eV"}}}, "known_limit": "Where a line on other endings gives only their values, their warnings weren't printed. Such an ending may have a field, charge in its bands, next to no gap or rearranged atoms, as about half of those in a test of junctions did. Our DFT code often warns that a k-mesh, which is shifted off Γ, lacks the crystal's symmetry. For 107 bulk crystals with that warning, the HSE06 gaps were within 0.1 eV of VASP's. Its effect on the slabs is untested.", "warnings": ["GaAs's bare levels, and so the dipole, are those of its partly filled plane, and may be far from a real surface's.", "Nothing tests whether the two crystals would react, or whether this interface could be grown. Other faces, endings or oxygen contents can give very different values."], "caution": "Some of these results are doubtful; see the notes after them.", "substrate": {"formula": "GaAs", "space_group": "F-43m", "lattice_lengths_A": [5.65, 5.65, 5.65], "face": "(100)", "cells_in_the_ending": 2, "outer_planes_before_relaxing": "Ga, As₂ at 1.4 Å, Ga₂ at 2.8 Å", "hse06_gap_eV": 1.31, "spin_orbit_coupling_included": true, "bare_ionisation_energy_eV": 4.86, "bare_electron_affinity_eV": 3.55}, "film": {"formula": "YN", "space_group": "Fm-3m", "lattice_lengths_A": [4.887, 4.887, 4.887], "face": "(100)", "cells_in_the_ending": 1, "outer_planes_before_relaxing": "YN, YN at 2.4 Å", "hse06_gap_eV": 1.06, "spin_orbit_coupling_included": true, "bare_ionisation_energy_eV": 4.41, "bare_electron_affinity_eV": 3.35}, "fit": "5 cells of YN(100) on 4 of GaAs(100), with [031] along [01-1], in 63.8 Å² and 164 atoms; the film is strained by +3.4% and +3.4% in the plane and −1.3% along its normal", "values": {"valence_offset_eV": -1.37, "conduction_offset_eV": -1.61, "work_of_separation_J_per_m2": 1.18, "shortest_distance_across_A": 1.95, "interface_dipole_eV": -1.81, "alignment": "a broken gap (type III), with the lower conduction edge in YN and the higher valence edge in GaAs"}, "standard_errors": {"valence_offset_eV": 0.2, "conduction_offset_eV": 0.2}, "definitions": {"valence_offset_eV": "The film's valence edge less the substrate's.", "conduction_offset_eV": "The film's conduction edge less the substrate's.", "work_of_separation_J_per_m2": "The energy to part the interface into two relaxed slabs, with the film still strained.", "shortest_distance_across_A": "The shortest distance between an atom of the substrate and one of the film.", "interface_dipole_eV": "How far joining raises the film's levels against the substrate's, from where a common vacuum level puts them.", "standard_errors": "Rough allowances for tied endings, a field in a slab or charge in r²SCAN's bands. They aren't statistical, and leave out the method's own error."}, "search": ["the learned potential PET-MAD, with D3's dispersion, relaxed 32 placings of 2 pairs of endings, and has a work of separation of 1.23 J/m² for this one", "GaAs(100) is made neutral by a partly filled outer plane, and ends, before relaxing and in 2 cells of its face, in Ga, As₂ at 1.4 Å, Ga₂ at 2.8 Å", "YN ends, before relaxing and in one cell of its face, in YN, YN at 2.4 Å"], "other_endings": ["in the same DFT with GaAs ending in As, Ga₂ at 1.4 Å, As₂ at 2.8 Å, which ranks 0.40 J/m² behind: valence offset −0.62 eV, conduction offset −0.86 eV, dipole −2.18 eV and work of separation 1.16 J/m²"], "bonding": "shortest distance across 1.95 Å (N–Ga, the film's atom first); contacts within 1.17 times their covalent radii and 0.7 Å of both atoms' shortest: N–Ga 3.1 per nm² at 1.95 Å, Y–As 9.4 per nm² at 2.97–3.56 Å", "structure": {"cell_A": [[0.0, 7.99, 0.0], [-7.99, 0.0, 0.0], [0.0, 0.0, 57.6]], "symbols": "Ga As As Ga Ga As As Ga Ga As As Ga Ga As As Ga Ga As As Ga Ga As As Ga Ga As As Ga Ga As As Ga Ga As As Ga Ga As As Ga Ga As As Ga Ga As As Ga Ga As As Ga Ga As As Ga Ga As As Ga Ga As As Ga Y N Y N Y N Y N Y N Y N Y N Y N Y N Y N Y N Y N Y N Y N Y N Y N Y N Y N Y N Y N Y N Y N Y N Y N Y N Y N Y N Y N Y N Y N Y N Y N Y N Y N Y N Y N Y N Y N Y N Y N Y N Y N Y N Y N Y N Y N Y N Y N Y N Y N", "substrate_atoms": 64, "positions_from_the_learned_potential_A": [[-7.99, 7.99, 6.54], [-0.0, 5.7, 6.63], [-0.01, 2.29, 6.63], [-2.0, 5.99, 8.14], [-2.0, 2.0, 8.14], [-2.0, 3.99, 9.59], [-5.99, 3.99, 9.59], [-3.99, 3.99, 11.0], [-0.0, 3.99, 11.0], [-0.0, 5.99, 12.41], [-0.0, 2.0, 12.41], [-2.0, 5.99, 13.82], [-2.0, 2.0, 13.82], [-2.0, 3.99, 15.23], [-5.99, 3.99, 15.23], [-7.99, 0.0, 16.65], [-7.99, 3.99, 16.65], [-0.0, 5.99, 18.06], [-0.0, 2.0, 18.06], [-2.0, 5.99, 19.47], [-2.0, 2.0, 19.47], [-2.0, 3.99, 20.88], [-5.99, 3.99, 20.88], [-0.0, 0.03, 22.3], [-0.01, 3.97, 22.3], [-0.03, 5.99, 23.62], [-0.05, 2.0, 23.79], [-6.0, 2.01, 25.16], [-2.0, 2.0, 25.35], [-2.0, 4.17, 26.71], [-5.65, 4.1, 26.48], [-7.73, 4.79, 27.45], [-3.99, 3.99, 6.54], [-4.0, 1.71, 6.63], [-4.0, 6.28, 6.63], [-6.0, 2.0, 8.14], [-6.0, 5.99, 8.14], [-6.0, 7.99, 9.59], [-2.0, 7.99, 9.59], [-7.99, 0.0, 11.0], [-3.99, 0.0, 11.0], [-3.99, 2.0, 12.41], [-3.99, 5.99, 12.41], [-5.99, 2.0, 13.82], [-5.99, 5.99, 13.82], [-5.99, 0.0, 15.23], [-2.0, 0.0, 15.23], [-3.99, 3.99, 16.65], [-3.99, 0.0, 16.65], [-3.99, 2.0, 18.06], [-3.99, 5.99, 18.06], [-5.99, 2.0, 19.47], [-5.99, 5.99, 19.47], [-5.99, 0.0, 20.88], [-2.0, 0.0, 20.88], [-3.99, 3.96, 22.3], [-3.98, 0.04, 22.3], [-3.96, 2.0, 23.8], [-3.97, 6.0, 23.62], [-2.0, 5.99, 25.05], [-5.99, 6.0, 24.95], [-6.35, 7.91, 26.48], [-2.01, 7.81, 26.72], [-4.28, 7.2, 27.45], [-1.21, 0.41, 51.06], [-6.81, 7.6, 51.04], [-3.61, 1.21, 48.73], [-1.22, 0.41, 48.75], [-1.21, 0.41, 46.31], [-2.01, 6.01, 46.31], [-6.81, 7.6, 43.9], [-1.21, 0.41, 43.9], [-1.21, 0.41, 41.49], [-0.42, 2.81, 41.49], [-3.61, 1.21, 39.08], [-1.21, 0.41, 39.08], [-1.21, 0.41, 36.67], [-2.01, 6.01, 36.67], [-3.61, 1.21, 34.26], [-1.21, 0.41, 34.26], [-1.24, 0.36, 31.87], [-0.41, 2.86, 31.83], [-3.56, 1.32, 29.54], [-1.13, 0.51, 29.64], [-6.01, 2.01, 51.06], [-3.62, 1.21, 51.04], [-0.41, 2.81, 48.73], [-6.01, 2.01, 48.75], [-6.01, 2.01, 46.31], [-6.81, 7.6, 46.31], [-3.61, 1.21, 43.9], [-6.01, 2.01, 43.9], [-6.01, 2.01, 41.49], [-5.21, 4.41, 41.49], [-0.42, 2.81, 39.08], [-6.01, 2.01, 39.08], [-6.01, 2.01, 36.67], [-6.81, 7.6, 36.67], [-0.42, 2.81, 34.26], [-6.01, 2.01, 34.26], [-6.01, 2.01, 31.86], [-5.24, 4.45, 31.8], [-0.46, 2.7, 29.54], [-6.02, 2.01, 29.58], [-7.61, 5.2, 51.06], [-5.21, 4.4, 51.04], [-2.01, 6.01, 48.73], [-7.61, 5.21, 48.75], [-7.61, 5.21, 46.31], [-0.42, 2.81, 46.31], [-5.21, 4.41, 43.9], [-7.61, 5.21, 43.9], [-7.61, 5.21, 41.49], [-6.81, 7.6, 41.49], [-2.01, 6.01, 39.08], [-7.61, 5.21, 39.08], [-7.61, 5.21, 36.67], [-0.42, 2.81, 36.67], [-2.01, 6.01, 34.26], [-7.61, 5.21, 34.26], [-7.58, 5.21, 31.81], [-6.78, 7.56, 31.8], [-2.02, 5.98, 29.38], [-7.67, 5.23, 29.33], [-4.41, 6.8, 51.06], [-2.02, 6.0, 51.04], [-6.8, 7.6, 48.73], [-4.42, 6.8, 48.75], [-4.41, 6.81, 46.31], [-5.21, 4.41, 46.31], [-2.01, 6.01, 43.9], [-4.41, 6.81, 43.9], [-4.41, 6.81, 41.49], [-3.61, 1.21, 41.49], [-6.81, 7.6, 39.08], [-4.41, 6.81, 39.08], [-4.41, 6.81, 36.67], [-5.21, 4.41, 36.67], [-6.81, 7.6, 34.26], [-4.41, 6.81, 34.26], [-4.44, 6.8, 31.81], [-3.62, 1.16, 31.83], [-6.89, 7.73, 29.41], [-4.34, 6.79, 29.33], [-2.81, 3.6, 51.06], [-0.42, 2.81, 51.04], [-5.21, 4.41, 48.73], [-2.82, 3.61, 48.75], [-2.81, 3.61, 46.31], [-3.61, 1.21, 46.31], [-0.42, 2.81, 43.9], [-2.81, 3.61, 43.9], [-2.81, 3.61, 41.49], [-2.01, 6.01, 41.49], [-5.21, 4.41, 39.08], [-2.81, 3.61, 39.08], [-2.81, 3.61, 36.67], [-3.61, 1.21, 36.67], [-5.21, 4.41, 34.26], [-2.81, 3.61, 34.26], [-2.79, 3.66, 31.88], [-2.02, 6.0, 31.77], [-5.14, 4.27, 29.41], [-2.91, 3.52, 29.64]], "relaxed_positions_A": [[-7.99, 7.99, 6.54], [-0.0, 5.7, 6.63], [-0.01, 2.29, 6.63], [-2.0, 5.99, 8.14], [-2.0, 2.0, 8.14], [-2.0, 3.99, 9.59], [-5.99, 3.99, 9.59], [-3.99, 3.99, 11.0], [0.0, 3.99, 11.0], [0.0, 5.99, 12.41], [0.0, 2.0, 12.41], [-2.0, 5.99, 13.82], [-2.0, 2.0, 13.82], [-2.0, 3.99, 15.23], [-5.99, 3.99, 15.23], [-7.99, 0.0, 16.65], [-7.99, 3.99, 16.65], [0.0, 5.99, 18.06], [0.0, 2.0, 18.06], [-2.0, 5.99, 19.47], [-2.0, 2.0, 19.47], [-2.0, 3.99, 20.88], [-5.99, 3.99, 20.88], [-0.0, 0.04, 22.3], [-0.01, 3.96, 22.3], [-0.02, 5.99, 23.62], [-0.04, 2.01, 23.81], [-5.99, 2.0, 25.19], [-2.0, 2.0, 25.37], [-2.01, 4.19, 26.72], [-5.65, 4.1, 26.5], [-7.73, 4.85, 27.46], [-3.99, 3.99, 6.54], [-4.0, 1.71, 6.63], [-4.0, 6.28, 6.63], [-6.0, 2.0, 8.14], [-6.0, 5.99, 8.14], [-6.0, 7.99, 9.59], [-2.0, 7.99, 9.59], [-7.99, 0.0, 11.0], [-3.99, 0.0, 11.0], [-3.99, 2.0, 12.41], [-3.99, 5.99, 12.41], [-5.99, 2.0, 13.82], [-5.99, 5.99, 13.82], [-5.99, 0.0, 15.23], [-2.0, 0.0, 15.23], [-3.99, 3.99, 16.65], [-3.99, 0.0, 16.65], [-3.99, 2.0, 18.06], [-3.99, 5.99, 18.06], [-5.99, 2.0, 19.47], [-5.99, 5.99, 19.47], [-5.99, 0.0, 20.88], [-2.0, 0.0, 20.88], [-3.99, 3.95, 22.3], [-3.98, 0.04, 22.3], [-3.96, 1.99, 23.81], [-3.98, 5.99, 23.62], [-2.0, 5.99, 25.04], [-6.0, 6.0, 24.96], [-6.34, 7.9, 26.5], [-1.99, 7.8, 26.72], [-4.27, 7.15, 27.46], [-1.21, 0.4, 51.06], [-6.81, 7.6, 51.04], [-3.61, 1.21, 48.73], [-1.22, 0.41, 48.74], [-1.21, 0.41, 46.31], [-2.01, 6.0, 46.31], [-6.81, 7.6, 43.9], [-1.21, 0.41, 43.9], [-1.21, 0.41, 41.49], [-0.41, 2.81, 41.49], [-3.61, 1.21, 39.08], [-1.21, 0.41, 39.08], [-1.21, 0.41, 36.66], [-2.01, 6.0, 36.66], [-3.61, 1.21, 34.25], [-1.21, 0.41, 34.25], [-1.24, 0.35, 31.88], [-0.4, 2.87, 31.85], [-3.55, 1.32, 29.54], [-1.13, 0.53, 29.66], [-6.01, 2.0, 51.06], [-3.62, 1.2, 51.04], [-0.41, 2.81, 48.73], [-6.01, 2.0, 48.74], [-6.01, 2.01, 46.31], [-6.81, 7.6, 46.31], [-3.61, 1.21, 43.9], [-6.01, 2.01, 43.9], [-6.01, 2.01, 41.49], [-5.21, 4.4, 41.49], [-0.41, 2.81, 39.08], [-6.01, 2.01, 39.08], [-6.01, 2.01, 36.66], [-6.81, 7.6, 36.66], [-0.41, 2.81, 34.25], [-6.01, 2.01, 34.25], [-6.01, 2.01, 31.87], [-5.24, 4.44, 31.82], [-0.46, 2.7, 29.54], [-6.01, 2.01, 29.6], [-7.6, 5.2, 51.06], [-5.21, 4.4, 51.04], [-2.01, 6.0, 48.73], [-7.61, 5.2, 48.74], [-7.6, 5.2, 46.31], [-0.41, 2.81, 46.31], [-5.21, 4.4, 43.9], [-7.6, 5.2, 43.9], [-7.6, 5.2, 41.49], [-6.81, 7.6, 41.49], [-2.01, 6.0, 39.08], [-7.6, 5.2, 39.08], [-7.6, 5.2, 36.66], [-0.41, 2.81, 36.66], [-2.01, 6.0, 34.25], [-7.6, 5.2, 34.25], [-7.57, 5.2, 31.82], [-6.78, 7.56, 31.82], [-2.02, 5.99, 29.39], [-7.67, 5.25, 29.36], [-4.41, 6.8, 51.06], [-2.02, 6.0, 51.04], [-6.8, 7.6, 48.73], [-4.41, 6.8, 48.74], [-4.41, 6.8, 46.31], [-5.21, 4.4, 46.31], [-2.01, 6.0, 43.9], [-4.41, 6.8, 43.9], [-4.41, 6.8, 41.49], [-3.61, 1.21, 41.49], [-6.81, 7.6, 39.08], [-4.41, 6.8, 39.08], [-4.41, 6.8, 36.66], [-5.21, 4.4, 36.66], [-6.81, 7.6, 34.25], [-4.41, 6.8, 34.25], [-4.44, 6.8, 31.82], [-3.62, 1.15, 31.84], [-6.88, 7.74, 29.42], [-4.34, 6.75, 29.36], [-2.81, 3.6, 51.06], [-0.42, 2.8, 51.04], [-5.2, 4.4, 48.73], [-2.82, 3.6, 48.74], [-2.81, 3.6, 46.31], [-3.61, 1.21, 46.31], [-0.41, 2.81, 43.9], [-2.81, 3.6, 43.9], [-2.81, 3.6, 41.49], [-2.01, 6.0, 41.49], [-5.21, 4.4, 39.08], [-2.81, 3.6, 39.08], [-2.81, 3.6, 36.66], [-3.61, 1.21, 36.66], [-5.21, 4.4, 34.25], [-2.81, 3.6, 34.25], [-2.78, 3.66, 31.88], [-2.01, 6.0, 31.79], [-5.14, 4.26, 29.43], [-2.9, 3.49, 29.66]], "largest_force_eV_per_A": 0.072}, "notes_on_the_results": {"warnings": ["In the slab of YN, the elements' potentials have shifted from the bulk's by amounts that differ by 0.27 eV, and their mean places its edges.", "In r²SCAN's narrower gaps the two crystals' bands overlap, so charge that passes between them may make the offsets too small."]}, "run_times": ["structure search with the learned potential PET-MAD and D3 (164 atoms): 473 s on 16 vCPUs (AMD EPYC).", "r²SCAN+rVV10 potentials and edges of a bulk crystal in our DFT code, 2 runs (2 atoms): 4 to 9 s each on 16 vCPUs (AMD EPYC, Intel Xeon).", "HSE06 band edges of a bulk crystal in our DFT code, 2 runs (2 atoms): 5 to 11 s each on 16 vCPUs (AMD EPYC, Intel Xeon).", "r²SCAN+rVV10 relaxation of a slab in our DFT code, 6 runs (64 to 164 atoms): 54 to 2,048 s each on 16 vCPUs (AMD EPYC, Intel Xeon).", "r²SCAN+rVV10 single point of a slab in our DFT code, 5 runs (64 to 164 atoms): 43 to 619 s each on 16 vCPUs (AMD EPYC, Intel Xeon)."]}